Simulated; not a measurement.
{"formula": "LaPtF7", "space_group": "P2_1/c", "property": "orbital make-up of the electronic states", "method": {"name": "r²SCAN, with Löwdin's projections of the states", "program": "our DFT code", "known_error": "In our tests on 61 crystals, our DFT code and VASP agreed within 0.05 eV on a centre and 1 point on a share nine times in ten, but another choice of orbitals often changes a share by 10 to 60% of itself, and typically moves a centre by 0.1 eV, or by 0.3 for an early metal's d and 0.7 for a metal's p."}, "notes": ["Our DFT code projects the states on free atoms' orbitals, made orthogonal by Löwdin's method, and our own script averages over energy, so counts and shares are approximate.", "A shell's centre is the mean energy of the middle 80% of its filled states, over all its element's atoms, and its marks are the means around their 10% and 90% points. Its count includes its share of the bonds, so a formally empty shell has one too.", "What a shell has below the lowest energy that is counted, as in the 2s bands of N, O and F, is left out, so its count can be short.", "Energies are from the valence-band top, and states are counted down to −12 eV. A shell may have gaps between its marks, so its centre is a mean and needn't be a level. Weight in a distant band can pull a mark far out, and the centre too.", "The shares of the highest filled and the lowest empty state are means over any states that are degenerate with them. Those within 0.3 eV can differ, since a flatter band nearby can outweigh that state.", "The rest of the states lies in shells that aren't named, such as most elements' outer s, or in no orbital, as between the atoms. Most metals' empty p shells aren't projected on, so their neighbours' counts and shares take in part of that weight.", "The d shell of La is wide enough to take in part of the neighbours' states, so its weight in the filled states can be too high.", "The f shell of La is empty in the free atom, so its count is mixed in from other states, and its weight in the filled states depends much on the projection.", "These states are calculated without spin–orbit coupling, which would split Pt 5d.", "The remaining notes are on the crystal's structure and ground state.", "In our tests on compounds of Rh, Ir, Pd, Pt or Au with oxygen or a halogen, the gap in r²SCAN was typically 30 to 50% narrower than HSE06's, which may itself be too wide.", "With spin–orbit coupling a gap in r²SCAN is usually too narrow, so it needn't be nearer the real one than the gap without."], "caution": "The crystal's structure or ground state is in some doubt; see the notes after the results.", "structure": {"cell": {"a": 9.257, "b": 5.623, "c": 12.416, "beta": 118.45}, "sites": [["La", "4e", 0.1896, 0.2387, 0.2637], ["Pt", "4e", 0.2732, 0.7441, 0.0421], ["F", "4e", 0.0353, 0.7429, 0.9519], ["F", "4e", 0.0376, 0.608, 0.7303], ["F", "4e", 0.2608, 0.5644, 0.1707], ["F", "4e", 0.2717, 0.0337, 0.1262], ["F", "4e", 0.2799, 0.0495, 0.4624], ["F", "4e", 0.2893, 0.5728, 0.4159], ["F", "4e", 0.489, 0.2364, 0.3645]], "relaxed_in": "r²SCAN", "starting_structure": "a guess, made by putting other elements into another crystal's structure, and relaxing or resizing it with learned potentials"}, "values": {"filled_shells": {"La 5d": {"electrons_per_atom": 0.9, "centre_eV": -3.7, "lower_mark_eV": -6.1, "upper_mark_eV": -1.8}, "La 4f": {"electrons_per_atom": 0.2, "centre_eV": -2.9, "lower_mark_eV": -5.2, "upper_mark_eV": -1.3}, "Pt 5d": {"electrons_per_atom": 7.3, "centre_eV": -3.13, "lower_mark_eV": -6.5, "upper_mark_eV": -0.1}, "F 2p": {"electrons_per_atom": 5.5, "centre_eV": -3.22, "lower_mark_eV": -5.7, "upper_mark_eV": -1.5}}, "shares_within_0.3_eV_of_the_valence_band_top_percent": {"Pt 5d": 53, "F 2p": 45, "La 5d": 1, "the rest": 1}, "shares_within_0.3_eV_of_the_conduction_band_bottom_percent": {"Pt 5d": 55, "F 2p": 34, "La 5d": 3, "La 4f": 2, "the rest": 7}, "shares_of_the_highest_filled_state_percent": {"Pt 5d": 50, "F 2p": 49, "the rest": 1}, "shares_of_the_lowest_empty_state_percent": {"Pt 5d": 55, "F 2p": 32, "La 5d": 4, "La 4f": 1, "the rest": 8}}, "ground_state": {"method": "r²SCAN", "program": "our DFT code", "energy_above_hull_meV_per_atom": 0, "magnetic_order": "none"}, "notes_on_the_results": {"notes": ["The remaining notes are on the crystal's structure and ground state.", "The ground state's band edges weren't searched for again with spin–orbit coupling, so its gap with that may be too wide."]}, "run_times": {"this_property": ["Our DFT code, r²SCAN single point with density of states (36 atoms, 45 k-points, 350-point k-mesh for the density of states): 98 s on 16 vCPUs (AMD EPYC)."]}}